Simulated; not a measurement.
{"material": "P6/mmm ScB₂(11-20) on Pmc2₁ AlGaN₂(100) [wurtzite (11-20)]", "family": "metals on semiconductors and insulators", "design": {"substrate": "AlGaN2", "film": "ScB2", "fit": 1}, "method": "One abrupt interface between two stoichiometric slabs in vacuum, at 0 K, with the film strained to the substrate. Indices are on the axes of each space group's standard setting. Each crystal was relaxed beforehand in r²SCAN+rVV10 in VASP. The learned potential PET-MAD ranked its faces and endings, and with D3 chose the arrangement, and but for magnetic metals and some other magnets set the film's thinning and inner displacements and each slab's far face, which DFT holds as they are. r²SCAN+rVV10 in our DFT code (PAW, 480 eV, dipole correction) relaxed up to 6 Å on each side of the interface, and the same atoms of each slab alone, for up to three pairs of endings. The values are those of the pair with the highest work of separation less the cost of its two cuts, which is the potential's less what the bare slabs gain in DFT. Band edges are those of the unstrained bulk crystals in HSE06, plus any spin–orbit shift from r²SCAN in VASP, lined up by the atoms' potentials in each slab's middle, and followed to the interface along any field there.", "check_against_measurements": {"summary": "The barriers were compared with published measurements on 249 pairs, whatever face was measured and with a pair's two barriers related by its measured gap, and were 0.45 eV off for electrons and 0.53 for holes (root mean square), with the largest misses on wide gaps. Their differences between two substrates under one metal beat predicting none, though for electrons only narrowly without the gaps of over 5 eV, but those between two metals on one substrate didn't: they were 0.44 eV off against 0.38, though 70% of those measured at 0.2 eV or more had the right sign. The works were compared with those of 62 pairs, mostly from liquid drops on ceramics or glass and then raised by 28% (the median by which the solid metals' calculated surface energies exceed their liquids' measured surface tensions), and were 0.76 J/m² too high on average, most of all on nitrides, SiC and diamond, and their differences were worse than predicting none (1.04 against 0.54 J/m²). The dipole is unchecked. Where two metals' barriers were calculated to differ by 0.65 eV or more, the measured difference was typically a third of that, so a ranking of metals is the calculation's, and may not hold in real contacts. The 25 electron barriers that were calculated at 0.6 eV or less, with 1.5 eV or more for holes, were 0.5 eV too low on average. About a fifth of the library was added after this comparison: most of its magnets, ordered alloys and semimetals, every crystal of over 24 atoms, and those with Pr, Nd or a noble gas. Eleven electron barriers with those metals, seven of them Cr's, were then 0.77 eV off, or 0.43 without Cr on BN, which was 2.2 eV too low. Three more were stopped unfinished.", "properties": {"electron barrier": {"bar": "missed, with an error in a change of substrate of 0.63 eV, against a bar of 0.40 and 1.31 for predicting no change", "least_change_taken_as_resolved": "0.65 eV"}, "hole barrier": {"bar": "missed, with an error in a change of substrate of 0.80 eV, against a bar of 0.40 and 1.71 for predicting no change", "least_change_taken_as_resolved": "0.8 eV"}}, "failed": {"a barrier's change between two metals on one substrate": "an error of 0.44 eV, against a bar of 0.40 and 0.38 for predicting no change", "work of separation": "an error in a change of 1.04 J/m², against a bar of 0.45 and 0.54 for predicting no change"}}, "known_limit": "Against measurements of liquid metals on crystals with a gap, this method's works of separation did worse than predicting no change. They are those of ideal, clean faces, and can be many times the measured ones, above all on diamond, SiC and nitrides.", "warnings": ["Under this face, AlGaN₂'s ordered cell has planes with unlike shares of Ga and Al, where a random alloy's are alike. So its bare levels and the values belong to this ordering and ending, and needn't be the alloy's.", "AlGaN₂ is a small ordered cell, which stands for a crystal whose mixed atoms are usually disordered. Its gap and band edges may differ from a random one's by a few tenths of an eV.", "Nothing tests how far the two crystals would react in time, or whether this interface could be grown. Other faces, endings or oxygen contents can give very different values."], "substrate": {"formula": "AlGaN2", "space_group": "Pmc2_1", "lattice_lengths_A": [3.141, 5.435, 5.088], "face": "(100)", "cells_in_the_ending": 1, "outer_planes_before_relaxing": "Ga₂N₂, Al₂N₂ at 1.6 Å", "on_the_relaxed_bare_face": "each element's outermost atom lies at a depth of 0.0 Å for N, 0.2 Å for Ga and 1.5 Å for Al", "hse06_gap_eV": 4.39, "r2scan_rvv10_gap_without_spin_orbit_coupling_eV": 3.55, "spin_orbit_coupling_included": true, "bare_ionisation_energy_eV": 6.97, "bare_electron_affinity_eV": 2.58}, "film": {"formula": "ScB2", "space_group": "P6/mmm", "lattice_lengths_A": [3.143, 3.143, 3.53], "face": "(11-20)", "cells_in_the_ending": 1, "outer_planes_before_relaxing": "ScB₂, ScB₂ at 1.6 Å", "on_the_relaxed_bare_face": "each element's outermost atom lies at a depth of 0.0 Å for Sc and 0.3 Å for B", "note": "The lattice lengths are the unstrained crystal's, and the bare levels the strained film's.", "bare_work_function_eV": 3.81}, "fit": "3 cells of ScB₂(11-20) on 2 of AlGaN₂(100), with [1-100] along [010], in 55.3 Å² and 168 atoms; the film is strained by −0.2% and −3.9% in the plane and +0.6% along its normal", "values": {"electron_barrier_eV": 1.25, "hole_barrier_eV": 3.14, "work_of_separation_J_per_m2": 2.93, "shortest_distance_across_A": 1.62, "interface_dipole_eV": -0.02}, "standard_errors": {}, "definitions": {"electron_barrier_eV": "The substrate's conduction edge less the Fermi level.", "hole_barrier_eV": "The Fermi level less the substrate's valence edge.", "work_of_separation_J_per_m2": "The energy to part the interface into two relaxed slabs, with the film still strained.", "shortest_distance_across_A": "The shortest distance between an atom of the substrate and one of the film.", "interface_dipole_eV": "How far joining raises the film's levels against the substrate's, from where a common vacuum level puts them."}, "search": ["the learned potential PET-MAD, with D3's dispersion, relaxed 32 placings of 2 pairs of endings, and has a work of separation of 3.27 J/m² for this one", "AlGaN₂ ends, before relaxing and in one cell of its face, in Ga₂N₂, Al₂N₂ at 1.6 Å", "ScB₂ ends, before relaxing and in one cell of its face, in ScB₂, ScB₂ at 1.6 Å", "AlGaN₂'s indices are on its ordered cell's axes, and its (100) is the (11-20) face of its parent wurtzite"], "other_endings": ["in the same DFT with AlGaN₂ ending in Al₂N₂, Ga₂N₂ at 1.6 Å, which ranks 0.24 J/m² behind: electron barrier 1.01 eV, hole barrier 3.38 eV, dipole +0.50 eV and work of separation 2.68 J/m², with a bare ionisation energy of 6.69 eV for AlGaN₂ and B–N nearest across (its joined cell's furthest atom, of B, moved 0.31 Å)"], "bonding": "shortest distance across 1.62 Å (B–N, the film's atom first); contacts within 1.17 times their covalent radii and 0.7 Å of both atoms' shortest: B–N 5.4 per nm² at 1.62–1.67 Å, B–Ga 7.2 per nm² at 2.01–2.24 Å, Sc–N 1.8 per nm² at 2.24 Å, Sc–Ga 3.6 per nm² at 2.65–2.72 Å", "structure": {"cell_A": [[0.0, 5.435, 0.0], [-10.175, 0.0, 0.0], [0.0, 0.0, 43.2]], "symbols": "Al Al N N Ga Ga N N Al Al N N Ga Ga N N Al Al N N Ga Ga N N Al Al N N Ga Ga N N Al Al N N Ga Ga N N Al Al N N Ga Ga N N Al Al N N Ga Ga N N Al Al N N Ga Ga N N Al Al N N Ga Ga N N Al Al N N Ga Ga N N Al Al N N Ga Ga N N Al Al N N Ga Ga N N Sc B B Sc B B Sc B B Sc B B Sc B B Sc B B Sc B B Sc B B Sc B B Sc B B Sc B B Sc B B Sc B B Sc B B Sc B B Sc B B Sc B B Sc B B Sc B B Sc B B Sc B B Sc B B Sc B B Sc B B", "substrate_atoms": 96, "positions_from_the_learned_potential_A": [[-2.64, 3.44, 6.8], [-0.09, 1.99, 6.8], [-4.4, 3.59, 6.58], [-1.85, 1.84, 6.58], [-10.17, 4.53, 8.1], [-2.53, 0.9, 8.1], [-1.95, 4.5, 8.15], [-4.49, 0.94, 8.15], [-2.54, 3.61, 9.74], [-10.17, 1.82, 9.74], [-4.44, 3.59, 9.72], [-1.89, 1.84, 9.72], [-10.17, 4.52, 11.29], [-2.54, 0.91, 11.29], [-1.96, 4.49, 11.3], [-4.5, 0.94, 11.3], [-2.54, 3.62, 12.86], [-0.0, 1.82, 12.86], [-4.43, 3.58, 12.86], [-1.89, 1.85, 12.86], [-0.0, 4.52, 14.43], [-2.55, 0.92, 14.43], [-1.96, 4.49, 14.43], [-4.51, 0.94, 14.43], [-2.54, 3.62, 16.0], [-0.0, 1.82, 16.0], [-4.43, 3.58, 16.0], [-1.89, 1.85, 16.0], [-0.0, 4.52, 17.57], [-2.55, 0.92, 17.57], [-1.96, 4.49, 17.57], [-4.51, 0.94, 17.57], [-2.54, 3.61, 19.14], [-0.0, 1.82, 19.14], [-4.43, 3.58, 19.15], [-1.89, 1.84, 19.16], [-0.03, 4.56, 20.66], [-2.55, 0.9, 20.71], [-1.97, 4.48, 20.76], [-4.51, 0.96, 20.75], [-2.5, 3.58, 22.33], [-10.15, 1.87, 22.3], [-4.38, 3.6, 22.26], [-1.88, 1.8, 22.31], [-10.01, 4.69, 23.82], [-2.57, 0.87, 23.86], [-1.94, 4.33, 24.04], [-4.6, 1.1, 23.94], [-7.73, 3.44, 6.8], [-5.18, 1.99, 6.8], [-9.49, 3.59, 6.58], [-6.94, 1.84, 6.58], [-5.08, 4.53, 8.1], [-7.62, 0.9, 8.1], [-7.04, 4.5, 8.15], [-9.58, 0.94, 8.15], [-7.63, 3.61, 9.74], [-5.09, 1.82, 9.74], [-9.53, 3.59, 9.72], [-6.98, 1.84, 9.72], [-5.08, 4.52, 11.29], [-7.63, 0.91, 11.29], [-7.04, 4.49, 11.3], [-9.59, 0.94, 11.3], [-7.63, 3.62, 12.86], [-5.09, 1.82, 12.86], [-9.52, 3.58, 12.86], [-6.98, 1.85, 12.86], [-5.09, 4.52, 14.43], [-7.63, 0.92, 14.43], [-7.05, 4.49, 14.43], [-9.6, 0.94, 14.43], [-7.63, 3.62, 16.0], [-5.09, 1.82, 16.0], [-9.52, 3.58, 16.0], [-6.98, 1.85, 16.0], [-5.09, 4.52, 17.57], [-7.63, 0.92, 17.57], [-7.05, 4.49, 17.57], [-9.6, 0.94, 17.57], [-7.64, 3.6, 19.09], [-5.09, 1.82, 19.14], [-9.53, 3.59, 19.15], [-6.98, 1.84, 19.15], [-5.09, 4.54, 20.67], [-7.64, 0.88, 20.69], [-7.04, 4.48, 20.64], [-9.59, 0.97, 20.75], [-7.69, 3.57, 22.13], [-5.12, 1.87, 22.28], [-9.57, 3.65, 22.24], [-7.0, 1.83, 22.29], [-5.15, 4.54, 23.73], [-7.47, 0.77, 23.88], [-7.06, 4.41, 23.59], [-9.56, 1.17, 23.96], [-7.16, 0.11, 36.62], [-8.86, 3.64, 36.36], [-8.85, 2.02, 36.36], [-7.16, 2.83, 34.89], [-8.86, 1.0, 34.97], [-8.86, 4.66, 34.97], [-7.16, 0.11, 33.38], [-8.86, 3.74, 33.36], [-8.86, 1.92, 33.35], [-7.16, 2.83, 31.8], [-8.86, 1.02, 31.8], [-8.86, 4.64, 31.8], [-7.16, 0.12, 30.22], [-8.84, 3.73, 30.22], [-8.84, 1.93, 30.21], [-7.16, 2.82, 28.61], [-8.84, 1.01, 28.62], [-8.83, 4.64, 28.66], [-7.16, 0.16, 26.96], [-8.86, 3.71, 27.06], [-8.89, 1.94, 27.0], [-7.13, 3.07, 25.34], [-9.0, 0.91, 25.47], [-9.06, 4.61, 25.7], [-0.37, 0.11, 36.62], [-2.07, 3.64, 36.36], [-2.07, 2.02, 36.36], [-0.38, 2.83, 34.89], [-2.07, 1.0, 34.97], [-2.07, 4.66, 34.97], [-0.38, 0.11, 33.38], [-2.07, 3.74, 33.36], [-2.07, 1.92, 33.35], [-0.38, 2.83, 31.8], [-2.07, 1.02, 31.8], [-2.07, 4.64, 31.8], [-0.36, 0.11, 30.24], [-2.07, 3.73, 30.24], [-2.07, 1.93, 30.25], [-0.36, 2.83, 28.67], [-2.07, 1.03, 28.73], [-2.07, 4.64, 28.7], [-0.4, 0.11, 27.21], [-2.07, 3.72, 27.08], [-2.08, 1.95, 27.17], [-0.44, 2.72, 25.47], [-2.06, 1.0, 25.82], [-2.06, 4.74, 25.58], [-3.76, 0.11, 36.62], [-5.46, 3.64, 36.36], [-5.46, 2.02, 36.36], [-3.77, 2.83, 34.89], [-5.46, 1.0, 34.97], [-5.47, 4.66, 34.97], [-3.77, 0.11, 33.38], [-5.46, 3.74, 33.36], [-5.46, 1.92, 33.35], [-3.77, 2.83, 31.8], [-5.46, 1.02, 31.8], [-5.46, 4.64, 31.8], [-3.78, 0.11, 30.24], [-5.48, 3.74, 30.23], [-5.48, 1.93, 30.21], [-3.78, 2.83, 28.68], [-5.49, 1.02, 28.62], [-5.49, 4.64, 28.67], [-3.74, 0.12, 27.21], [-5.46, 3.72, 27.1], [-5.42, 1.95, 26.99], [-3.72, 2.82, 25.48], [-5.32, 0.92, 25.4], [-5.27, 4.64, 25.76]], "relaxed_positions_A": [[-2.64, 3.44, 6.8], [-0.09, 1.99, 6.8], [-4.4, 3.59, 6.58], [-1.85, 1.84, 6.58], [-10.17, 4.53, 8.1], [-2.53, 0.9, 8.1], [-1.95, 4.5, 8.15], [-4.49, 0.94, 8.15], [-2.54, 3.61, 9.74], [-10.17, 1.82, 9.74], [-4.44, 3.59, 9.72], [-1.89, 1.84, 9.72], [-10.17, 4.52, 11.29], [-2.54, 0.91, 11.29], [-1.96, 4.49, 11.3], [-4.5, 0.94, 11.3], [-2.54, 3.62, 12.86], [-0.0, 1.82, 12.86], [-4.43, 3.58, 12.86], [-1.89, 1.85, 12.86], [-0.0, 4.52, 14.43], [-2.55, 0.92, 14.43], [-1.96, 4.49, 14.43], [-4.51, 0.94, 14.43], [-2.54, 3.62, 16.0], [-0.0, 1.82, 16.0], [-4.43, 3.58, 16.0], [-1.89, 1.85, 16.0], [-0.0, 4.52, 17.57], [-2.55, 0.92, 17.57], [-1.96, 4.49, 17.57], [-4.51, 0.94, 17.57], [-2.54, 3.61, 19.16], [0.0, 1.82, 19.16], [-4.43, 3.59, 19.14], [-1.89, 1.84, 19.15], [-0.02, 4.56, 20.68], [-2.55, 0.9, 20.73], [-1.97, 4.48, 20.76], [-4.5, 0.96, 20.74], [-2.5, 3.58, 22.37], [-10.15, 1.87, 22.34], [-4.38, 3.62, 22.25], [-1.88, 1.8, 22.31], [-9.98, 4.67, 23.85], [-2.54, 0.87, 23.88], [-1.92, 4.3, 24.06], [-4.58, 1.13, 23.96], [-7.73, 3.44, 6.8], [-5.18, 1.99, 6.8], [-9.49, 3.59, 6.58], [-6.94, 1.84, 6.58], [-5.08, 4.53, 8.1], [-7.62, 0.9, 8.1], [-7.04, 4.5, 8.15], [-9.58, 0.94, 8.15], [-7.63, 3.61, 9.74], [-5.09, 1.82, 9.74], [-9.53, 3.59, 9.72], [-6.98, 1.84, 9.72], [-5.08, 4.52, 11.29], [-7.63, 0.91, 11.29], [-7.04, 4.49, 11.3], [-9.59, 0.94, 11.3], [-7.63, 3.62, 12.86], [-5.09, 1.82, 12.86], [-9.52, 3.58, 12.86], [-6.98, 1.85, 12.86], [-5.09, 4.52, 14.43], [-7.63, 0.92, 14.43], [-7.05, 4.49, 14.43], [-9.6, 0.94, 14.43], [-7.63, 3.62, 16.0], [-5.09, 1.82, 16.0], [-9.52, 3.58, 16.0], [-6.98, 1.85, 16.0], [-5.09, 4.52, 17.57], [-7.63, 0.92, 17.57], [-7.05, 4.49, 17.57], [-9.6, 0.94, 17.57], [-7.64, 3.6, 19.11], [-5.09, 1.82, 19.15], [-9.53, 3.59, 19.13], [-6.98, 1.84, 19.14], [-5.09, 4.54, 20.69], [-7.63, 0.89, 20.71], [-7.04, 4.48, 20.63], [-9.59, 0.97, 20.75], [-7.67, 3.58, 22.15], [-5.11, 1.88, 22.3], [-9.55, 3.64, 22.23], [-6.99, 1.84, 22.26], [-5.14, 4.55, 23.75], [-7.44, 0.8, 23.93], [-7.05, 4.43, 23.59], [-9.56, 1.18, 23.98], [-7.16, 0.1, 36.68], [-8.86, 3.63, 36.43], [-8.86, 2.0, 36.43], [-7.16, 2.82, 34.95], [-8.86, 0.98, 35.03], [-8.86, 4.65, 35.03], [-7.16, 0.1, 33.45], [-8.86, 3.73, 33.42], [-8.86, 1.91, 33.42], [-7.16, 2.82, 31.86], [-8.86, 1.01, 31.86], [-8.86, 4.63, 31.86], [-7.16, 0.1, 30.27], [-8.85, 3.72, 30.28], [-8.84, 1.92, 30.27], [-7.16, 2.8, 28.65], [-8.84, 0.99, 28.67], [-8.84, 4.62, 28.7], [-7.16, 0.16, 27.0], [-8.88, 3.7, 27.12], [-8.9, 1.93, 27.03], [-7.15, 3.09, 25.37], [-9.03, 0.9, 25.51], [-9.06, 4.61, 25.73], [-0.37, 0.1, 36.68], [-2.07, 3.63, 36.43], [-2.07, 2.0, 36.43], [-0.38, 2.82, 34.95], [-2.07, 0.98, 35.03], [-2.07, 4.65, 35.03], [-0.38, 0.1, 33.45], [-2.07, 3.73, 33.42], [-2.07, 1.91, 33.42], [-0.38, 2.82, 31.86], [-2.07, 1.01, 31.86], [-2.07, 4.63, 31.86], [-0.37, 0.1, 30.29], [-2.07, 3.72, 30.29], [-2.07, 1.92, 30.31], [-0.37, 2.82, 28.72], [-2.07, 1.02, 28.76], [-2.07, 4.62, 28.73], [-0.4, 0.1, 27.25], [-2.07, 3.71, 27.11], [-2.07, 1.94, 27.21], [-0.46, 2.72, 25.51], [-2.06, 0.98, 25.84], [-2.06, 4.73, 25.62], [-3.77, 0.1, 36.68], [-5.46, 3.63, 36.43], [-5.46, 2.0, 36.43], [-3.77, 2.82, 34.95], [-5.46, 0.98, 35.03], [-5.47, 4.65, 35.03], [-3.77, 0.1, 33.45], [-5.47, 3.73, 33.42], [-5.46, 1.91, 33.42], [-3.77, 2.82, 31.86], [-5.46, 1.01, 31.86], [-5.46, 4.63, 31.86], [-3.78, 0.1, 30.29], [-5.47, 3.72, 30.28], [-5.48, 1.92, 30.26], [-3.78, 2.82, 28.72], [-5.48, 1.0, 28.67], [-5.48, 4.62, 28.71], [-3.74, 0.11, 27.25], [-5.44, 3.71, 27.14], [-5.42, 1.94, 27.02], [-3.71, 2.81, 25.52], [-5.31, 0.91, 25.44], [-5.25, 4.64, 25.78]], "largest_force_eV_per_A": 0.055}, "run_times": ["structure search with the learned potential PET-MAD and D3 (168 atoms): 258 s on 16 vCPUs (Intel Xeon).", "r²SCAN+rVV10 potentials and edges of a bulk crystal in our DFT code (8 atoms): 5 s on 16 vCPUs (AMD EPYC).", "HSE06 band edges of a bulk crystal in our DFT code (8 atoms): 7 s on 16 vCPUs (AMD EPYC).", "r²SCAN+rVV10 relaxation of a slab in our DFT code, 5 runs (72 to 168 atoms): 75 to 512 s each on 16 vCPUs (AMD EPYC).", "r²SCAN+rVV10 single point of a slab in our DFT code, 5 runs (72 to 168 atoms): 59 to 242 s each on 16 vCPUs (AMD EPYC, Intel Xeon)."]}